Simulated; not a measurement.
{"formula": "Ca5Au6Ga4", "space_group": "Cm", "property": "Bader charges", "method": {"name": "r²SCAN, with Bader's analysis of the density", "program": "our DFT code", "known_error": "In our tests on over 100 crystals, our DFT code's and VASP's mean charges of an element differed by 0.01 e in the median, and by about 0.3 e at most, in perchlorates, where our DFT code's match a calculation with all the electrons."}, "notes": ["Sites are numbered by element in the order of the structure's list, and are given only where an element's atoms differ by 0.05 e or more.", "A Bader charge is not an oxidation state: in a salt it's usually smaller, and in an alloy it also counts how the atoms share the space.", "Our own script averages the atoms' charges, and gives any maximum of the density on a bond between two like atoms of a non-metal or metalloid to those atoms.", "Electrons between the atoms, as in an electride, count as an atom's unless the density has a maximum there.", "The values leave out spin–orbit coupling."], "structure": {"cell": {"a": 10.674, "b": 4.534, "c": 26.962, "beta": 97.77}, "sites": [["Ca", "2a", 0, 0, 0], ["Ca", "2a", 0.0289, 0, 0.5165], ["Ca", "2a", 0.1792, 0, 0.3958], ["Ca", "2a", 0.2567, 0, 0.9176], ["Ca", "2a", 0.3968, 0, 0.7984], ["Ca", "2a", 0.4381, 0, 0.3151], ["Ca", "2a", 0.5901, 0, 0.1979], ["Ca", "2a", 0.6434, 0, 0.7183], ["Ca", "2a", 0.7792, 0, 0.5953], ["Ca", "2a", 0.8475, 0, 0.1162], ["Au", "2a", 0.0963, 0, 0.8022], ["Au", "2a", 0.1161, 0, 0.6355], ["Au", "2a", 0.1376, 0, 0.1177], ["Au", "2a", 0.3136, 0, 0.5106], ["Au", "2a", 0.3133, 0, 0.0324], ["Au", "2a", 0.4803, 0, 0.6008], ["Au", "2a", 0.4936, 0, 0.4308], ["Au", "2a", 0.5474, 0, 0.9191], ["Au", "2a", 0.7285, 0, 0.3161], ["Au", "2a", 0.7331, 0, 0.8374], ["Au", "2a", 0.9041, 0, 0.2316], ["Au", "2a", 0.9284, 0, 0.7125], ["Ga", "2a", 0.1402, 0, 0.2766], ["Ga", "2a", 0.2914, 0, 0.2031], ["Ga", "2a", 0.3457, 0, 0.6779], ["Ga", "2a", 0.549, 0, 0.0781], ["Ga", "2a", 0.7006, 0, 0.0043], ["Ga", "2a", 0.728, 0, 0.4751], ["Ga", "2a", 0.8814, 0, 0.4021], ["Ga", "2a", 0.9638, 0, 0.8804]], "relaxed_in": "r²SCAN", "starting_structure": "a guess, made by putting other elements into another crystal's structure, and relaxing or resizing it with learned potentials"}, "values": {"mean_charges_e": {"Ca": 1.43, "Au": -1.13, "Ga": -0.09}, "charges_of_unlike_sites_e": {"Au1": -0.95, "Au2": -0.95, "Au3": -1.25, "Au4": -1.1, "Au5": -1.25, "Au6": -0.93, "Au7": -1.25, "Au8": -1.28, "Au9": -1.25, "Au10": -0.96, "Au11": -1.25, "Au12": -1.12, "Ga1": -0.17, "Ga2": -0.17, "Ga3": 0.14, "Ga4": -0.17, "Ga5": -0.17, "Ga6": -0.11, "Ga7": -0.16, "Ga8": 0.08}, "mean_basin_volumes_Å3": {"Ca": 13.8, "Au": 28.9, "Ga": 20.2}}, "ground_state": {"method": "r²SCAN", "program": "our DFT code", "energy_above_hull_meV_per_atom": 0, "magnetic_order": "none"}, "run_times": {"this_property": ["Our DFT code, r²SCAN single point with Bader charges (30 atoms, 150 k-points): 50 s on 16 vCPUs (AMD EPYC)."]}}